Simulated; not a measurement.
{"material": "Pm-3m NiAl(110) on Cmc2₁ Si₂N₂O(110)", "family": "metals on semiconductors and insulators", "design": {"substrate": "Si2N2O", "film": "NiAl", "fit": 1}, "method": "One abrupt interface between two stoichiometric slabs in vacuum, at 0 K, with the film strained to the substrate. Indices are on the axes of each space group's standard setting. Each crystal was relaxed beforehand in r²SCAN+rVV10 in VASP. The learned potential PET-MAD ranked its faces and endings, and with D3 chose the arrangement, and but for magnetic metals and some other magnets set the film's thinning and inner displacements and each slab's far face, which DFT holds as they are. r²SCAN+rVV10 in our DFT code (PAW, 480 eV, dipole correction) relaxed up to 6 Å on each side of the interface, and the same atoms of each slab alone, for up to three pairs of endings. The values are those of the pair with the highest work of separation less the cost of its two cuts, which is the potential's less what the bare slabs gain in DFT. Band edges are those of the unstrained bulk crystals in HSE06, plus any spin–orbit shift from r²SCAN in VASP, lined up by the atoms' potentials in each slab's middle, and followed to the interface along any field there.", "check_against_measurements": {"summary": "The barriers were compared with published measurements on 249 pairs, whatever face was measured and with a pair's two barriers related by its measured gap, and were 0.45 eV off for electrons and 0.53 for holes (root mean square), with the largest misses on wide gaps. Their differences between two substrates under one metal beat predicting none, though for electrons only narrowly without the gaps of over 5 eV, but those between two metals on one substrate didn't: they were 0.44 eV off against 0.38, though 70% of those measured at 0.2 eV or more had the right sign. The works were compared with those of 62 pairs, mostly from liquid drops on ceramics or glass and then raised by 28% (the median by which the solid metals' calculated surface energies exceed their liquids' measured surface tensions), and were 0.76 J/m² too high on average, most of all on nitrides, SiC and diamond, and their differences were worse than predicting none (1.04 against 0.54 J/m²). The dipole is unchecked. Where two metals' barriers were calculated to differ by 0.65 eV or more, the measured difference was typically a third of that, so a ranking of metals is the calculation's, and may not hold in real contacts. The 25 electron barriers that were calculated at 0.6 eV or less, with 1.5 eV or more for holes, were 0.5 eV too low on average. About a fifth of the library was added after this comparison: most of its magnets, ordered alloys and semimetals, every crystal of over 24 atoms, and those with Pr, Nd or a noble gas. Eleven electron barriers with those metals, seven of them Cr's, were then 0.77 eV off, or 0.43 without Cr on BN, which was 2.2 eV too low. Three more were stopped unfinished.", "properties": {"electron barrier": {"bar": "missed, with an error in a change of substrate of 0.63 eV, against a bar of 0.40 and 1.31 for predicting no change", "least_change_taken_as_resolved": "0.65 eV"}, "hole barrier": {"bar": "missed, with an error in a change of substrate of 0.80 eV, against a bar of 0.40 and 1.71 for predicting no change", "least_change_taken_as_resolved": "0.8 eV"}}, "failed": {"a barrier's change between two metals on one substrate": "an error of 0.44 eV, against a bar of 0.40 and 0.38 for predicting no change", "work of separation": "an error in a change of 1.04 J/m², against a bar of 0.45 and 0.54 for predicting no change"}}, "known_limit": "Against measurements of liquid metals on crystals with a gap, this method's works of separation did worse than predicting no change. They are those of ideal, clean faces, and can be many times the measured ones, above all on diamond, SiC and nitrides.", "warnings": ["Nothing tests how far the two crystals would react in time, or whether this interface could be grown. Other faces, endings or oxygen contents can give very different values."], "substrate": {"formula": "Si2N2O", "space_group": "Cmc2_1", "lattice_lengths_A": [8.874, 5.489, 4.849], "face": "(110)", "cells_in_the_ending": 1, "outer_planes_before_relaxing": "SiN, O at 0.6 Å, N at 1.2 Å, Si₂ at 1.6 Å", "on_the_relaxed_bare_face": "each element's outermost atom lies at a depth of 0.0 Å for N, 0.4 Å for Si and 0.5 Å for O", "hse06_gap_eV": 6.65, "r2scan_rvv10_gap_without_spin_orbit_coupling_eV": 5.54, "spin_orbit_coupling_included": false, "bare_ionisation_energy_eV": 7.82, "bare_electron_affinity_eV": 1.17}, "film": {"formula": "NiAl", "space_group": "Pm-3m", "lattice_lengths_A": [2.857, 2.857, 2.857], "face": "(110)", "cells_in_the_ending": 1, "outer_planes_before_relaxing": "NiAl, NiAl at 2.0 Å", "on_the_relaxed_bare_face": "each element's outermost atom lies at a depth of 0.0 Å for Al and 0.2 Å for Ni", "note": "The lattice lengths are the unstrained crystal's, and the bare levels the strained film's.", "bare_work_function_eV": 4.9}, "fit": "9 cells of NiAl(110) on 4 of Si₂N₂O(110), with [1-11] along [001], in 101.2 Å² and 268 atoms; the film is strained by −0.6% and −2.0% in the plane and +0.8% along its normal", "values": {"electron_barrier_eV": 4.06, "hole_barrier_eV": 2.59, "work_of_separation_J_per_m2": 1.71, "shortest_distance_across_A": 1.86, "interface_dipole_eV": -0.34}, "standard_errors": {}, "definitions": {"electron_barrier_eV": "The substrate's conduction edge less the Fermi level.", "hole_barrier_eV": "The Fermi level less the substrate's valence edge.", "work_of_separation_J_per_m2": "The energy to part the interface into two relaxed slabs, with the film still strained.", "shortest_distance_across_A": "The shortest distance between an atom of the substrate and one of the film.", "interface_dipole_eV": "How far joining raises the film's levels against the substrate's, from where a common vacuum level puts them."}, "search": ["the learned potential PET-MAD, with D3's dispersion, relaxed 32 placings, and has a work of separation of 1.71 J/m² for this one", "Si₂N₂O ends, before relaxing and in one cell of its face, in SiN, O at 0.6 Å, N at 1.2 Å, Si₂ at 1.6 Å", "NiAl ends, before relaxing and in one cell of its face, in NiAl, NiAl at 2.0 Å"], "other_endings": [], "bonding": "shortest distance across 1.86 Å (Al–N, the film's atom first); contacts within 1.17 times their covalent radii and 0.7 Å of both atoms' shortest: Al–N 4.0 per nm² at 1.86–2.02 Å, Ni–N 2.0 per nm² at 2.19–2.21 Å, Ni–Si 3.0 per nm² at 2.27–2.28 Å, Al–Si 3.0 per nm² at 2.39–2.68 Å", "structure": {"cell_A": [[4.849, 0.0, 0.0], [0.0, 20.87, 0.0], [0.0, 0.0, 43.2]], "symbols": "N Si O N Si Si N O Si N N Si O N Si Si N O Si N N Si O N Si Si N O Si N N Si O N Si Si N O Si N N Si O N Si Si N O Si N N Si O N Si Si N O Si N N Si O N Si Si N O Si N N Si O N Si Si N O Si N N Si O N Si Si N O Si N N Si O N Si Si N O Si N N Si O N Si Si N O Si N N Si O N Si Si N O Si N N Si O N Si Si N O Si N N Si O N Si Si N O Si N N Si O N Si Si N O Si N N Si O N Si Si N O Si N Ni Al Ni Al Ni Al Ni Al Ni Al Ni Al Ni Al Ni Al Ni Al Ni Al Ni Al Ni Al Ni Al Ni Al Ni Al Ni Al Ni Al Ni Al Ni Al Ni Al Ni Al Ni Al Ni Al Ni Al Ni Al Ni Al Ni Al Ni Al Ni Al Ni Al Ni Al Ni Al Ni Al Ni Al Ni Al Ni Al Ni Al Ni Al Ni Al Ni Al Ni Al Ni Al Ni Al Ni Al Ni Al Ni Al Ni Al Ni Al Ni Al Ni Al Ni Al Ni Al Ni Al Ni Al", "substrate_atoms": 160, "positions_from_the_learned_potential_A": [[0.73, 2.26, 6.93], [2.23, 2.62, 7.34], [2.81, 4.1, 7.45], [3.18, 1.46, 8.08], [0.03, 1.68, 8.33], [2.43, 5.22, 8.61], [0.75, 0.19, 8.89], [0.22, 2.77, 9.56], [4.85, 4.31, 10.01], [3.17, 4.71, 10.07], [0.75, 4.51, 11.55], [2.42, 4.88, 11.61], [2.68, 1.17, 12.14], [3.17, 3.77, 12.7], [4.85, 4.01, 13.02], [2.42, 2.33, 13.26], [0.75, 2.56, 13.57], [0.25, 5.16, 14.14], [4.85, 1.45, 14.67], [3.17, 1.84, 14.74], [0.75, 1.61, 16.21], [2.42, 1.99, 16.28], [2.68, 3.5, 16.81], [3.17, 0.89, 17.37], [4.85, 1.12, 17.69], [2.42, 4.66, 17.93], [0.75, 4.89, 18.24], [0.25, 2.27, 18.8], [4.85, 3.78, 19.31], [3.19, 4.2, 19.41], [0.78, 3.9, 20.82], [2.42, 4.34, 20.94], [2.76, 0.58, 21.64], [3.2, 3.23, 22.01], [0.02, 3.43, 22.27], [2.49, 1.81, 22.67], [0.81, 2.03, 22.89], [0.27, 4.66, 23.28], [0.05, 0.94, 23.98], [3.29, 1.53, 24.19], [0.73, 7.48, 6.93], [2.23, 7.84, 7.34], [2.81, 9.32, 7.45], [3.18, 6.68, 8.08], [0.03, 6.9, 8.33], [2.43, 10.44, 8.61], [0.75, 5.41, 8.89], [0.22, 7.99, 9.56], [4.85, 9.53, 10.01], [3.17, 9.93, 10.07], [0.75, 9.72, 11.55], [2.42, 10.1, 11.61], [2.68, 6.39, 12.14], [3.17, 8.99, 12.7], [4.85, 9.22, 13.02], [2.42, 7.55, 13.26], [0.75, 7.78, 13.57], [0.25, 10.38, 14.14], [4.85, 6.67, 14.67], [3.17, 7.06, 14.74], [0.75, 6.82, 16.21], [2.42, 7.21, 16.28], [2.68, 8.72, 16.81], [3.17, 6.1, 17.37], [4.85, 6.34, 17.69], [2.42, 9.88, 17.93], [0.75, 10.11, 18.24], [0.25, 7.49, 18.8], [4.82, 8.99, 19.35], [3.14, 9.34, 19.42], [0.68, 9.1, 20.92], [2.35, 9.5, 20.97], [2.53, 5.86, 21.51], [3.06, 8.43, 22.14], [4.74, 8.67, 22.42], [2.26, 6.96, 22.7], [0.6, 7.24, 23.08], [0.2, 9.86, 23.49], [4.65, 6.0, 24.06], [2.95, 6.31, 24.15], [0.73, 12.69, 6.93], [2.23, 13.06, 7.34], [2.81, 14.54, 7.45], [3.18, 11.9, 8.08], [0.03, 12.12, 8.33], [2.43, 15.66, 8.61], [0.75, 10.62, 8.89], [0.22, 13.2, 9.56], [4.85, 14.75, 10.01], [3.17, 15.14, 10.07], [0.75, 14.94, 11.55], [2.42, 15.31, 11.61], [2.68, 11.61, 12.14], [3.17, 14.21, 12.7], [4.85, 14.44, 13.02], [2.42, 12.76, 13.26], [0.75, 12.99, 13.57], [0.25, 15.59, 14.14], [4.85, 11.89, 14.67], [3.17, 12.28, 14.74], [0.75, 12.04, 16.21], [2.42, 12.43, 16.28], [2.68, 13.94, 16.81], [3.17, 11.32, 17.37], [4.85, 11.55, 17.69], [2.42, 15.09, 17.93], [0.75, 15.32, 18.24], [0.25, 12.71, 18.8], [4.84, 14.22, 19.33], [3.17, 14.59, 19.39], [0.74, 14.42, 20.87], [2.42, 14.78, 20.93], [2.6, 11.06, 21.37], [3.15, 13.68, 22.03], [4.83, 13.89, 22.33], [2.37, 12.2, 22.52], [0.69, 12.42, 22.82], [0.42, 14.97, 23.52], [4.76, 11.41, 24.0], [3.07, 11.7, 23.96], [0.73, 17.91, 6.93], [2.23, 18.27, 7.34], [2.81, 19.76, 7.45], [3.18, 17.11, 8.08], [0.03, 17.34, 8.33], [2.43, 0.01, 8.61], [0.75, 15.84, 8.89], [0.22, 18.42, 9.56], [4.85, 19.97, 10.01], [3.17, 20.36, 10.07], [0.75, 20.16, 11.55], [2.42, 20.53, 11.61], [2.68, 16.83, 12.14], [3.17, 19.43, 12.7], [4.85, 19.66, 13.02], [2.42, 17.98, 13.26], [0.75, 18.21, 13.57], [0.25, 20.81, 14.14], [4.85, 17.11, 14.67], [3.17, 17.49, 14.74], [0.75, 17.26, 16.21], [2.42, 17.64, 16.28], [2.68, 19.16, 16.81], [3.17, 16.54, 17.37], [4.85, 16.77, 17.69], [2.42, 20.31, 17.93], [0.75, 20.54, 18.24], [0.25, 17.92, 18.8], [0.03, 19.44, 19.35], [3.21, 19.87, 19.41], [0.84, 19.6, 20.86], [2.51, 19.98, 20.97], [2.72, 16.29, 21.4], [3.3, 18.85, 22.0], [0.11, 19.09, 22.33], [2.6, 17.4, 22.58], [0.93, 17.68, 22.9], [0.3, 20.31, 23.4], [0.24, 16.58, 24.02], [3.4, 16.88, 23.97], [2.98, 17.82, 36.12], [2.17, 15.5, 36.27], [1.36, 16.66, 34.13], [3.79, 16.66, 34.18], [2.98, 17.82, 32.15], [2.17, 15.5, 32.14], [1.32, 16.66, 30.13], [3.74, 16.66, 30.11], [2.85, 17.78, 28.03], [2.04, 15.5, 28.09], [0.94, 16.7, 26.19], [3.31, 16.64, 25.82], [4.6, 15.5, 36.12], [3.79, 13.18, 36.27], [2.98, 14.34, 34.13], [0.55, 14.34, 34.18], [4.6, 15.5, 32.15], [3.79, 13.18, 32.14], [2.96, 14.34, 30.08], [0.54, 14.34, 30.1], [4.47, 15.52, 28.07], [3.85, 13.16, 28.1], [2.95, 14.28, 26.29], [0.54, 14.34, 25.85], [2.98, 10.86, 36.12], [2.17, 8.54, 36.27], [1.36, 9.7, 34.13], [3.79, 9.7, 34.18], [2.98, 10.86, 32.15], [2.17, 8.54, 32.14], [1.4, 9.68, 30.14], [3.81, 9.7, 30.11], [3.05, 10.91, 28.02], [2.27, 8.53, 28.09], [1.47, 9.73, 26.23], [3.9, 9.68, 26.1], [1.36, 13.18, 36.12], [0.55, 10.86, 36.27], [4.59, 12.02, 34.13], [2.17, 12.02, 34.18], [1.36, 13.18, 32.15], [0.56, 10.86, 32.14], [4.62, 12.02, 30.13], [2.2, 12.01, 30.12], [1.4, 13.15, 28.1], [0.63, 10.82, 28.18], [0.06, 11.96, 26.19], [2.39, 12.02, 25.67], [4.6, 8.54, 36.12], [3.79, 6.22, 36.27], [2.98, 7.38, 34.13], [0.55, 7.38, 34.18], [4.6, 8.54, 32.15], [3.79, 6.23, 32.14], [3.03, 7.37, 30.1], [0.61, 7.36, 30.12], [4.68, 8.51, 28.13], [3.86, 6.23, 28.07], [3.13, 7.42, 26.02], [0.72, 7.44, 26.11], [2.98, 3.91, 36.12], [2.17, 1.58, 36.27], [1.36, 2.75, 34.13], [3.79, 2.75, 34.18], [2.98, 3.91, 32.15], [2.17, 1.59, 32.14], [1.35, 2.75, 30.13], [3.77, 2.77, 30.1], [3.04, 3.94, 27.91], [2.18, 1.61, 28.05], [1.28, 2.8, 26.15], [3.71, 2.74, 25.77], [1.36, 6.22, 36.12], [0.55, 3.9, 36.27], [4.59, 5.07, 34.13], [2.17, 5.07, 34.18], [1.36, 6.23, 32.15], [0.56, 3.91, 32.14], [4.63, 5.07, 30.13], [2.22, 5.05, 30.09], [1.47, 6.19, 28.06], [0.61, 3.91, 28.12], [4.79, 5.11, 26.16], [2.3, 5.13, 25.65], [4.6, 1.59, 36.12], [3.79, 20.14, 36.27], [2.98, 0.43, 34.13], [0.55, 0.43, 34.18], [4.6, 1.59, 32.15], [3.79, 20.14, 32.14], [2.95, 0.45, 30.11], [0.52, 0.46, 30.13], [4.56, 1.65, 28.09], [3.71, 20.16, 28.1], [2.96, 0.36, 26.01], [0.56, 0.4, 26.26], [1.36, 20.14, 36.12], [0.55, 17.82, 36.27], [4.59, 18.98, 34.13], [2.17, 18.98, 34.18], [1.36, 20.14, 32.15], [0.56, 17.82, 32.14], [4.57, 19.0, 30.15], [2.15, 18.97, 30.13], [1.31, 20.16, 28.2], [0.43, 17.86, 28.17], [4.42, 18.96, 26.22], [1.99, 18.99, 26.08]], "relaxed_positions_A": [[0.73, 2.26, 6.93], [2.23, 2.62, 7.34], [2.81, 4.1, 7.45], [3.18, 1.46, 8.08], [0.03, 1.68, 8.33], [2.43, 5.22, 8.61], [0.75, 0.19, 8.89], [0.22, 2.77, 9.56], [4.85, 4.31, 10.01], [3.17, 4.71, 10.07], [0.75, 4.51, 11.55], [2.42, 4.88, 11.61], [2.68, 1.17, 12.14], [3.17, 3.77, 12.7], [4.85, 4.01, 13.02], [2.42, 2.33, 13.26], [0.75, 2.56, 13.57], [0.25, 5.16, 14.14], [4.85, 1.45, 14.67], [3.17, 1.84, 14.74], [0.75, 1.61, 16.21], [2.42, 1.99, 16.28], [2.68, 3.5, 16.81], [3.17, 0.89, 17.37], [4.85, 1.12, 17.69], [2.42, 4.66, 17.93], [0.75, 4.89, 18.24], [0.25, 2.27, 18.8], [4.85, 3.78, 19.32], [3.19, 4.21, 19.41], [0.78, 3.9, 20.82], [2.42, 4.34, 20.94], [2.78, 0.57, 21.65], [3.2, 3.23, 22.01], [0.03, 3.42, 22.27], [2.5, 1.81, 22.68], [0.82, 2.02, 22.89], [0.28, 4.65, 23.28], [0.06, 0.92, 23.98], [3.31, 1.53, 24.2], [0.73, 7.48, 6.93], [2.23, 7.84, 7.34], [2.81, 9.32, 7.45], [3.18, 6.68, 8.08], [0.03, 6.9, 8.33], [2.43, 10.44, 8.61], [0.75, 5.41, 8.89], [0.22, 7.99, 9.56], [4.85, 9.53, 10.01], [3.17, 9.93, 10.07], [0.75, 9.72, 11.55], [2.42, 10.1, 11.61], [2.68, 6.39, 12.14], [3.17, 8.99, 12.7], [4.85, 9.22, 13.02], [2.42, 7.55, 13.26], [0.75, 7.78, 13.57], [0.25, 10.38, 14.14], [4.85, 6.67, 14.67], [3.17, 7.06, 14.74], [0.75, 6.82, 16.21], [2.42, 7.21, 16.28], [2.68, 8.72, 16.81], [3.17, 6.1, 17.37], [4.85, 6.34, 17.69], [2.42, 9.88, 17.93], [0.75, 10.11, 18.24], [0.25, 7.49, 18.8], [4.82, 8.99, 19.35], [3.14, 9.34, 19.42], [0.68, 9.1, 20.92], [2.36, 9.5, 20.97], [2.55, 5.86, 21.53], [3.06, 8.43, 22.15], [4.75, 8.67, 22.43], [2.28, 6.96, 22.71], [0.61, 7.24, 23.09], [0.2, 9.86, 23.5], [4.67, 5.99, 24.08], [2.97, 6.32, 24.17], [0.73, 12.69, 6.93], [2.23, 13.06, 7.34], [2.81, 14.54, 7.45], [3.18, 11.9, 8.08], [0.03, 12.12, 8.33], [2.43, 15.66, 8.61], [0.75, 10.62, 8.89], [0.22, 13.2, 9.56], [4.85, 14.75, 10.01], [3.17, 15.14, 10.07], [0.75, 14.94, 11.55], [2.42, 15.31, 11.61], [2.68, 11.61, 12.14], [3.17, 14.21, 12.7], [4.85, 14.44, 13.02], [2.42, 12.76, 13.26], [0.75, 12.99, 13.57], [0.25, 15.59, 14.14], [4.85, 11.89, 14.67], [3.17, 12.28, 14.74], [0.75, 12.04, 16.21], [2.42, 12.43, 16.28], [2.68, 13.94, 16.81], [3.17, 11.32, 17.37], [4.85, 11.55, 17.69], [2.42, 15.09, 17.93], [0.75, 15.32, 18.24], [0.25, 12.71, 18.8], [4.84, 14.22, 19.33], [3.16, 14.58, 19.39], [0.73, 14.41, 20.88], [2.41, 14.77, 20.93], [2.59, 11.06, 21.38], [3.14, 13.68, 22.04], [4.82, 13.89, 22.34], [2.36, 12.2, 22.52], [0.67, 12.41, 22.83], [0.42, 14.96, 23.55], [4.74, 11.41, 24.02], [3.05, 11.7, 23.97], [0.73, 17.91, 6.93], [2.23, 18.27, 7.34], [2.81, 19.76, 7.45], [3.18, 17.11, 8.08], [0.03, 17.34, 8.33], [2.43, 0.01, 8.61], [0.75, 15.84, 8.89], [0.22, 18.42, 9.56], [4.85, 19.97, 10.01], [3.17, 20.36, 10.07], [0.75, 20.16, 11.55], [2.42, 20.53, 11.61], [2.68, 16.83, 12.14], [3.17, 19.43, 12.7], [4.85, 19.66, 13.02], [2.42, 17.98, 13.26], [0.75, 18.21, 13.57], [0.25, 20.81, 14.14], [4.85, 17.11, 14.67], [3.17, 17.49, 14.74], [0.75, 17.26, 16.21], [2.42, 17.64, 16.28], [2.68, 19.16, 16.81], [3.17, 16.54, 17.37], [4.85, 16.77, 17.69], [2.42, 20.31, 17.93], [0.75, 20.54, 18.24], [0.25, 17.92, 18.8], [0.03, 19.44, 19.34], [3.21, 19.87, 19.41], [0.84, 19.6, 20.86], [2.51, 19.98, 20.97], [2.73, 16.28, 21.39], [3.3, 18.84, 22.0], [0.11, 19.08, 22.32], [2.59, 17.39, 22.57], [0.92, 17.66, 22.88], [0.3, 20.28, 23.39], [0.22, 16.58, 24.03], [3.39, 16.88, 23.98], [2.97, 17.84, 36.17], [2.16, 15.52, 36.33], [1.35, 16.68, 34.19], [3.78, 16.68, 34.24], [2.97, 17.84, 32.2], [2.16, 15.52, 32.2], [1.31, 16.67, 30.17], [3.73, 16.68, 30.16], [2.83, 17.79, 28.07], [2.0, 15.53, 28.09], [0.9, 16.74, 26.2], [3.27, 16.65, 25.82], [4.59, 15.52, 36.17], [3.78, 13.2, 36.33], [2.97, 14.36, 34.19], [0.54, 14.36, 34.24], [4.59, 15.52, 32.2], [3.78, 13.2, 32.2], [2.95, 14.36, 30.07], [0.53, 14.36, 30.14], [4.43, 15.54, 28.09], [3.88, 13.16, 28.12], [2.96, 14.3, 26.33], [0.54, 14.37, 25.85], [2.97, 10.88, 36.17], [2.16, 8.56, 36.33], [1.35, 9.72, 34.19], [3.78, 9.72, 34.24], [2.97, 10.88, 32.2], [2.16, 8.56, 32.2], [1.4, 9.7, 30.18], [3.81, 9.72, 30.15], [3.03, 10.92, 28.06], [2.27, 8.54, 28.13], [1.47, 9.76, 26.27], [3.89, 9.7, 26.12], [1.35, 13.2, 36.17], [0.55, 10.88, 36.33], [4.59, 12.04, 34.19], [2.16, 12.04, 34.24], [1.35, 13.2, 32.2], [0.55, 10.88, 32.2], [4.6, 12.04, 30.18], [2.19, 12.04, 30.16], [1.44, 13.15, 28.1], [0.62, 10.85, 28.22], [0.07, 11.95, 26.21], [2.41, 12.04, 25.69], [4.59, 8.56, 36.17], [3.78, 6.24, 36.33], [2.97, 7.4, 34.19], [0.54, 7.4, 34.24], [4.59, 8.56, 32.2], [3.78, 6.24, 32.2], [3.03, 7.38, 30.14], [0.6, 7.38, 30.15], [4.68, 8.54, 28.14], [3.87, 6.24, 28.1], [3.12, 7.43, 26.05], [0.71, 7.46, 26.14], [2.97, 3.92, 36.17], [2.16, 1.6, 36.33], [1.35, 2.77, 34.19], [3.78, 2.77, 34.24], [2.97, 3.93, 32.2], [2.16, 1.61, 32.2], [1.32, 2.76, 30.18], [3.75, 2.79, 30.12], [3.02, 3.96, 27.88], [2.15, 1.63, 28.1], [1.26, 2.84, 26.2], [3.69, 2.75, 25.76], [1.35, 6.24, 36.17], [0.55, 3.92, 36.33], [4.59, 5.08, 34.19], [2.16, 5.08, 34.24], [1.35, 6.24, 32.2], [0.55, 3.93, 32.2], [4.63, 5.09, 30.19], [2.21, 5.07, 30.13], [1.48, 6.21, 28.09], [0.59, 3.93, 28.18], [4.81, 5.13, 26.19], [2.3, 5.15, 25.66], [4.59, 1.61, 36.17], [3.78, 20.15, 36.33], [2.97, 0.45, 34.19], [0.54, 0.45, 34.24], [4.59, 1.61, 32.2], [3.78, 20.16, 32.2], [2.93, 0.47, 30.16], [0.5, 0.47, 30.17], [4.53, 1.67, 28.1], [3.68, 20.19, 28.15], [2.93, 0.39, 26.05], [0.54, 0.42, 26.28], [1.35, 20.16, 36.17], [0.55, 17.84, 36.33], [4.59, 19.0, 34.19], [2.16, 19.0, 34.24], [1.35, 20.16, 32.2], [0.55, 17.84, 32.2], [4.55, 19.02, 30.2], [2.13, 18.99, 30.17], [1.28, 20.16, 28.21], [0.41, 17.87, 28.21], [4.4, 18.97, 26.28], [1.97, 19.0, 26.1]], "largest_force_eV_per_A": 0.026}, "run_times": ["structure search with the learned potential PET-MAD and D3 (268 atoms): 495 s on 16 vCPUs (Intel Xeon).", "r²SCAN+rVV10 potentials and edges of a bulk crystal in our DFT code (10 atoms): 12 s on 16 vCPUs (AMD EPYC).", "HSE06 band edges of a bulk crystal in our DFT code (10 atoms): 7 s on 16 vCPUs (AMD EPYC).", "r²SCAN+rVV10 relaxation of a slab in our DFT code, 3 runs (108 to 268 atoms): 123 to 1,090 s each on 16 vCPUs (AMD EPYC, Intel Xeon).", "r²SCAN+rVV10 single point of a slab in our DFT code (268 atoms): 436 s on 60 vCPUs (Intel Xeon).", "r²SCAN+rVV10 single point of a slab in our DFT code, 2 runs (108 to 160 atoms): 124 to 144 s each on 16 vCPUs (AMD EPYC)."]}